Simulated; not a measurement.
{"material": "amorphous La₅₈Si₄₂ oxynitride with 10% N", "family": "silicate, aluminate and oxynitride glasses", "design": {"Al": 0, "Mg": 0, "Sr": 0, "La": 58, "Y": 0, "Sc": 0, "Ta": 0, "Ti": 0, "nitrogen": 10}, "nominal_atomic_percent": {"La": 22.07, "Si": 15.98, "O": 55.76, "N": 6.2}, "method": "One small cell of this glass, which a learned potential quenched from the melt. r²SCAN in the DFT code relaxed the atoms without spin, in a cell whose volume the potential had set, and HSE06 was run on the result. A gap lies between a cell's highest filled and lowest empty levels at Γ, so tail and defect states count. The formation energy is from the elements' crystals and O₂ and N₂ molecules, with no correction. The quench is many orders of magnitude faster than any real melt's, and the glass has no hydrogen or pores, so a deposited film may be denser or lighter. This composition may crystallise, unmix or lose nitrogen when it is really melted.", "check_against_measurements": "None of these values has been checked against measurements.", "atoms_in_the_cell": {"La": 19, "N": 5, "O": 47, "Si": 13}, "shows_crystalline_order": false, "formation_energy_ev_per_atom": -3.241, "r2scan_gap_ev": 3.726, "hse06_gap_ev": 4.699, "relaxation": {"converged": true, "steps": 9, "energy_change_ev": -0.143, "largest_force_left_ev_per_angstrom": 0.037}, "structure_from_the_learned_potential": {"cubic_cell_side_angstrom": 10.802, "positions_angstrom": {"La": [[5.669, 4.341, 8.903], [1.916, 8.645, 10.523], [4.75, 5.338, 5.206], [6.93, 1.973, 5.784], [9.036, 2.55, 8.899], [7.066, 8.174, 5.058], [0.028, 8.183, 3.091], [10.549, 7.191, 6.88], [6.634, 6.096, 1.584], [8.796, 8.831, 10.431], [4.48, 8.783, 2.334], [0.864, 3.242, 5.769], [10.587, 0.755, 1.214], [3.597, 10.472, 6.377], [10.545, 10.674, 5.749], [3.302, 1.502, 10.673], [6.973, 2.451, 1.709], [10.264, 4.486, 1.448], [1.928, 5.01, 9.092]], "N": [[6.426, 4.285, 6.462], [8.551, 5.986, 5.561], [6.642, 10.036, 9.079], [8.225, 5.187, 8.362], [3.016, 1.878, 3.018]], "O": [[8.904, 9.695, 4.161], [4.266, 9.33, 10.568], [8.982, 3.361, 6.469], [3.355, 10.085, 4.017], [6.424, 4.193, 0.344], [1.45, 0.221, 9.991], [2.665, 4.637, 2.449], [10.189, 7.097, 9.193], [8.365, 7.181, 3.155], [4.651, 1.447, 5.319], [5.36, 3.285, 3.625], [8.437, 10.53, 1.61], [3.156, 3.623, 5.071], [8.219, 4.585, 2.981], [0.906, 5.123, 7.037], [0.461, 9.743, 7.918], [0.783, 0.022, 3.341], [2.316, 7.43, 2.506], [1.587, 6.04, 0.463], [6.452, 9.731, 3.249], [7.799, 1.231, 3.67], [0.574, 3.155, 3.343], [1.434, 2.767, 0.982], [9.124, 2.57, 0.727], [4.367, 0.692, 8.584], [4.202, 6.447, 1.078], [9.72, 0.235, 9.751], [6.555, 8.168, 0.261], [0.246, 1.685, 8.04], [1.725, 1.017, 5.804], [6.296, 10.176, 6.342], [10.387, 4.495, 9.789], [0.475, 8.574, 5.279], [2.628, 10.456, 1.57], [5.703, 1.183, 0.031], [10.493, 5.827, 3.566], [5.238, 7.592, 8.807], [6.663, 2.043, 8.543], [2.533, 7.49, 8.535], [8.438, 0.518, 7.194], [10.741, 9.049, 0.863], [8.319, 8.667, 7.278], [5.519, 6.973, 3.7], [3.564, 3.516, 9.571], [4.035, 5.627, 7.578], [4.189, 7.993, 6.376], [8.718, 6.144, 0.208]], "Si": [[1.954, 3.135, 2.5], [4.062, 2.512, 4.256], [2.399, 0.222, 3.103], [8.058, 4.766, 6.682], [0.299, 0.257, 8.832], [9.312, 5.735, 9.528], [8.884, 5.791, 3.905], [3.966, 7.249, 7.787], [2.726, 6.089, 1.647], [5.85, 0.8, 9.245], [5.625, 8.791, 9.872], [7.459, 10.031, 7.492], [7.892, 10.481, 3.142]]}}, "structure_relaxed_by_dft": {"cubic_cell_side_angstrom": 10.802, "positions_angstrom": {"La": [[5.69, 4.356, 8.896], [1.93, 8.654, 10.473], [4.706, 5.364, 5.226], [6.92, 1.965, 5.779], [9.026, 2.555, 8.909], [7.014, 8.167, 5.059], [0.02, 8.189, 3.102], [10.441, 7.112, 6.847], [6.635, 6.136, 1.568], [8.837, 8.818, 10.362], [4.458, 8.758, 2.341], [0.825, 3.2, 5.804], [10.575, 0.734, 1.226], [3.617, 10.478, 6.401], [10.537, 10.648, 5.77], [3.302, 1.528, 10.683], [6.951, 2.501, 1.734], [10.264, 4.486, 1.448], [1.955, 5.048, 9.075]], "N": [[6.406, 4.292, 6.475], [8.524, 5.973, 5.534], [6.653, 10.074, 9.088], [8.282, 5.207, 8.331], [3.013, 1.865, 3.036]], "O": [[8.881, 9.685, 4.179], [4.3, 9.329, 10.593], [8.969, 3.352, 6.463], [3.318, 10.048, 4.016], [6.449, 4.231, 0.35], [1.459, 0.24, 9.963], [2.654, 4.627, 2.409], [10.268, 7.067, 9.183], [8.334, 7.197, 3.155], [4.644, 1.434, 5.321], [5.343, 3.294, 3.664], [8.454, 10.457, 1.61], [3.128, 3.611, 5.091], [8.204, 4.601, 2.94], [0.907, 5.106, 7.014], [0.397, 9.73, 7.962], [0.769, 0.032, 3.352], [2.314, 7.403, 2.519], [1.588, 6.067, 0.444], [6.436, 9.729, 3.239], [7.808, 1.22, 3.641], [0.587, 3.177, 3.382], [1.413, 2.74, 1.01], [9.113, 2.559, 0.755], [4.363, 0.687, 8.604], [4.192, 6.459, 1.058], [9.716, 0.275, 9.766], [6.608, 8.186, 0.235], [0.225, 1.677, 8.012], [1.762, 0.96, 5.869], [6.289, 10.203, 6.357], [10.397, 4.465, 9.796], [0.426, 8.548, 5.311], [2.599, 10.456, 1.567], [5.691, 1.23, 0.043], [10.461, 5.848, 3.539], [5.306, 7.617, 8.806], [6.649, 2.053, 8.536], [2.631, 7.601, 8.481], [8.452, 0.515, 7.196], [10.754, 9.028, 0.827], [8.287, 8.668, 7.311], [5.5, 6.963, 3.667], [3.548, 3.53, 9.575], [4.044, 5.628, 7.651], [4.37, 7.89, 6.337], [8.756, 6.152, 0.191]], "Si": [[1.947, 3.128, 2.515], [4.046, 2.512, 4.282], [2.383, 0.2, 3.105], [8.041, 4.761, 6.67], [0.282, 0.27, 8.837], [9.354, 5.727, 9.521], [8.857, 5.804, 3.877], [4.056, 7.253, 7.781], [2.722, 6.092, 1.626], [5.846, 0.825, 9.263], [5.652, 8.813, 9.876], [7.454, 10.048, 7.494], [7.888, 10.462, 3.134]]}}, "run_times": ["a learned potential's quench at 7 K/ps in LAMMPS, 4 melts to a run, 4 runs (400 to 402 atoms): 3,733 to 4,779 s each on 4 vCPUs (AMD EPYC).", "a learned potential's quench of 6 small cells in LAMMPS (79 atoms): 173 s on 4 vCPUs (AMD EPYC).", "r²SCAN relaxation, 6 runs (79 to 84 atoms): 39 to 225 s each on 16 vCPUs (AMD EPYC, Intel Xeon).", "r²SCAN single point, 6 runs (79 to 84 atoms): 7 to 13 s each on 16 vCPUs (AMD EPYC).", "HSE06 single point, 6 runs (79 to 84 atoms): 21 to 40 s each on 16 vCPUs (AMD EPYC, Intel Xeon)."]}